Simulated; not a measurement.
{"material": "P3₁21 GeO₂(10-11) on P2/c ScNbO₄(010)", "family": "junctions of semiconductors and insulators", "design": {"substrate": "ScNbO4", "film": "GeO2 P3_121", "fit": 1}, "method": "One abrupt interface between two stoichiometric slabs in vacuum, at 0 K, with the film strained to the substrate. Indices are on the axes of each space group's standard setting. Each crystal was relaxed beforehand in r²SCAN+rVV10 in VASP. The learned potential PET-MAD ranked its faces and endings, and with D3 chose the arrangement, and but for magnetic metals and some other magnets set the film's thinning and inner displacements and each slab's far face, which DFT holds as they are. r²SCAN+rVV10 in our DFT code (PAW, 480 eV, dipole correction) relaxed up to 6 Å on each side of the interface, and the same atoms of each slab alone, for up to three pairs of endings. The values are those of the pair with the highest work of separation less the cost of its two cuts, which is the potential's less what the bare slabs gain in DFT. Band edges are those of the unstrained bulk crystals in HSE06, plus any spin–orbit shift from r²SCAN in VASP, lined up by the atoms' potentials in each slab's middle, and followed to the interface along any field there.", "check_against_measurements": {"summary": "The valence offsets were compared with published measurements on 103 pairs, whatever face was measured, and the conduction offsets on 40, many of them derived from measured gaps. They were 0.91 and 0.93 eV off (root mean square). Half of the valence offsets were within 0.38 eV, but 19 missed by over 1 eV, and the worst by 3.9 eV. Sorted afterwards, those with a face that is said to be made neutral by a partly filled plane, or with a warning of a field, did no better than predicting no change, and those with a gap of over 6 eV were about 1.2 eV off. The work and the dipole are unchecked. About a fifth of the library was added after this comparison: most of its magnets, ordered alloys and semimetals, every crystal of over 24 atoms, and those with Pr, Nd or a noble gas.", "properties": {"valence offset": {"bar": "missed, with a mean error in a change of 0.92 eV, against a bar of 0.35 and 1.76 for predicting no change", "least_change_taken_as_resolved": "0.95 eV"}, "conduction offset": {"bar": "missed, with a mean error in a change of 0.70 eV, against a bar of 0.35 and 1.42 for predicting no change", "least_change_taken_as_resolved": "0.95 eV"}}}, "warnings": ["Nothing tests how far the two crystals would react in time, or whether this interface could be grown. Other faces, endings or oxygen contents can give very different values."], "caution": "Some of these results are doubtful; see the notes after them.", "substrate": {"formula": "ScNbO4", "space_group": "P2/c", "lattice_lengths_A": [4.818, 5.673, 5.089], "face": "(010)", "cells_in_the_ending": 1, "outer_planes_before_relaxing": "O₂, Sc at 0.4 Å, Nb at 1.2 Å, O₂ at 1.6 Å", "on_the_relaxed_bare_face": "each element's outermost atom lies at a depth of 0.0 Å for O, 0.6 Å for Sc and 1.1 Å for Nb", "hse06_gap_eV": 5.14, "r2scan_rvv10_gap_without_spin_orbit_coupling_eV": 4.0, "spin_orbit_coupling_included": true, "bare_ionisation_energy_eV": 8.05, "bare_electron_affinity_eV": 2.91}, "film": {"formula": "GeO2", "space_group": "P3_121", "lattice_lengths_A": [4.927, 4.927, 5.651], "face": "(10-11)", "cells_in_the_ending": 1, "outer_planes_before_relaxing": "O, GeO at 0.9 Å, GeO₂ at 1.3 Å, GeO at 1.8 Å", "on_the_relaxed_bare_face": "each element's outermost atom lies at a depth of 0.0 Å for O and 1.0 Å for Ge", "note": "The lattice lengths are the unstrained crystal's, and the bare levels the strained film's.", "hse06_gap_eV": 5.43, "r2scan_rvv10_gap_without_spin_orbit_coupling_eV": 4.14, "spin_orbit_coupling_included": true, "bare_ionisation_energy_eV": 9.42, "bare_electron_affinity_eV": 3.99}, "fit": "2 cells of GeO₂(10-11) on 3 of ScNbO₄(010), with [1-210] along [001], in 73.5 Å² and 252 atoms; the film is strained by +3.9% and +1.5% in the plane and −1.1% along its normal", "values": {"valence_offset_eV": -0.34, "conduction_offset_eV": -0.04, "work_of_separation_J_per_m2": 0.87, "shortest_distance_across_A": 1.86, "interface_dipole_eV": 1.03, "alignment": "between types I and II, as the two conduction edges are nearly level"}, "standard_errors": {}, "definitions": {"valence_offset_eV": "The film's valence edge less the substrate's.", "conduction_offset_eV": "The film's conduction edge less the substrate's.", "work_of_separation_J_per_m2": "The energy to part the interface into two relaxed slabs, with the film still strained.", "shortest_distance_across_A": "The shortest distance between an atom of the substrate and one of the film.", "interface_dipole_eV": "How far joining raises the film's levels against the substrate's, from where a common vacuum level puts them."}, "search": ["the learned potential PET-MAD, with D3's dispersion, relaxed 32 placings, and has a work of separation of 0.81 J/m² for this one", "ScNbO₄ ends, before relaxing and in one cell of its face, in O₂, Sc at 0.4 Å, Nb at 1.2 Å, O₂ at 1.6 Å", "GeO₂ ends, before relaxing and in one cell of its face, in O, GeO at 0.9 Å, GeO₂ at 1.3 Å, GeO at 1.8 Å", "GeO₂ is chiral, and the search may have laid it in either hand"], "other_endings": [], "bonding": "shortest distance across 1.86 Å (Ge–O, the film's atom first); contacts within 1.17 times their covalent radii and 0.7 Å of both atoms' shortest: Ge–O 4.1 per nm² at 1.86–2.04 Å, O–Sc 5.4 per nm² at 2.11–2.46 Å, O–Nb 1.4 per nm² at 2.42 Å", "structure": {"cell_A": [[0.102, 5.088, 0.0], [-14.453, 0.0, 0.0], [0.0, 0.0, 56.0]], "symbols": "O O Sc Nb O O O O Nb Sc O O O O Sc Nb O O O O Nb Sc O O O O Sc Nb O O O O Nb Sc O O O O Sc Nb O O O O Nb Sc O O O O Sc Nb O O O O Nb Sc O O O O Sc Nb O O O O Nb Sc O O O O Sc Nb O O O O Nb Sc O O O O Sc Nb O O O O Nb Sc O O O O Sc Nb O O O O Nb Sc O O O O Sc Nb O O O O Nb Sc O O O O Sc Nb O O O O Nb Sc O O O O Sc Nb O O O O Nb Sc O O O O Ge O Ge O Ge O O O O Ge O Ge O Ge O O O O Ge O Ge O Ge O O O O Ge O Ge O Ge O O O O Ge O Ge O Ge O O O O Ge O Ge O Ge O O O O Ge O Ge O Ge O O O O Ge O Ge O Ge O O O O Ge O Ge O Ge O O O O Ge O Ge O Ge O O O O Ge O Ge O Ge O O O O Ge O Ge O Ge O O", "substrate_atoms": 144, "positions_from_the_learned_potential_A": [[-8.29, 4.84, 7.18], [-6.02, 2.81, 7.18], [-9.62, 1.28, 7.83], [-7.16, 3.82, 8.24], [-8.27, 2.3, 8.82], [-6.14, 0.25, 8.81], [-6.09, 2.81, 9.95], [-8.21, 4.83, 9.95], [-7.2, 1.28, 10.46], [-4.74, 3.82, 11.15], [-5.95, 0.46, 11.59], [-8.45, 2.09, 11.59], [-8.4, 4.61, 12.84], [-5.9, 3.02, 12.84], [-9.61, 1.27, 13.23], [-7.15, 3.82, 13.99], [-8.24, 2.23, 14.44], [-6.17, 0.31, 14.44], [-6.11, 2.86, 15.63], [-8.19, 4.78, 15.63], [-7.2, 1.27, 16.08], [-4.74, 3.82, 16.83], [-5.95, 0.47, 17.23], [-8.45, 2.07, 17.23], [-8.4, 4.61, 18.51], [-5.9, 3.02, 18.51], [-9.61, 1.27, 18.91], [-7.15, 3.82, 19.66], [-8.24, 2.23, 20.11], [-6.17, 0.31, 20.11], [-6.11, 2.86, 21.3], [-8.19, 4.78, 21.3], [-7.2, 1.27, 21.75], [-4.74, 3.82, 22.5], [-5.95, 0.47, 22.9], [-8.45, 2.07, 22.9], [-8.42, 4.6, 24.17], [-5.88, 2.99, 24.19], [-9.66, 1.27, 24.58], [-7.23, 3.72, 25.31], [-8.2, 2.12, 25.74], [-6.13, 0.2, 25.76], [-6.07, 2.71, 27.05], [-8.12, 4.54, 26.96], [-7.06, 1.08, 27.39], [-4.62, 3.8, 28.02], [-5.92, 0.28, 28.52], [-8.53, 1.66, 28.5], [-3.47, 4.84, 7.18], [-1.2, 2.81, 7.18], [-4.8, 1.28, 7.83], [-2.34, 3.82, 8.24], [-3.46, 2.3, 8.82], [-1.32, 0.25, 8.81], [-1.28, 2.81, 9.95], [-3.4, 4.83, 9.95], [-2.38, 1.28, 10.46], [-14.38, 3.82, 11.15], [-1.13, 0.46, 11.59], [-3.64, 2.09, 11.59], [-3.59, 4.61, 12.84], [-1.08, 3.02, 12.84], [-4.79, 1.27, 13.23], [-2.33, 3.82, 13.99], [-3.42, 2.23, 14.44], [-1.35, 0.31, 14.44], [-1.3, 2.86, 15.63], [-3.37, 4.78, 15.63], [-2.38, 1.27, 16.08], [0.08, 3.82, 16.83], [-1.13, 0.47, 17.23], [-3.64, 2.07, 17.23], [-3.59, 4.61, 18.51], [-1.08, 3.02, 18.51], [-4.79, 1.27, 18.91], [-2.33, 3.82, 19.66], [-3.42, 2.23, 20.11], [-1.35, 0.31, 20.11], [-1.3, 2.86, 21.3], [-3.37, 4.78, 21.3], [-2.38, 1.27, 21.75], [0.08, 3.82, 22.5], [-1.13, 0.47, 22.9], [-3.64, 2.07, 22.9], [-3.58, 4.64, 24.15], [-1.08, 3.01, 24.16], [-4.8, 1.28, 24.59], [-2.32, 3.85, 25.28], [-3.46, 2.35, 25.85], [-1.34, 0.37, 25.69], [-1.22, 2.95, 26.93], [-3.35, 4.88, 26.91], [-2.25, 1.29, 27.34], [-14.32, 3.84, 28.14], [-1.03, 0.51, 28.38], [-3.22, 2.23, 28.76], [-13.11, 4.84, 7.18], [-10.84, 2.81, 7.18], [0.02, 1.28, 7.83], [-11.98, 3.82, 8.24], [-13.09, 2.3, 8.82], [-10.96, 0.25, 8.81], [-10.91, 2.81, 9.95], [-13.03, 4.83, 9.95], [-12.02, 1.28, 10.46], [-9.56, 3.82, 11.15], [-10.77, 0.46, 11.59], [-13.27, 2.09, 11.59], [-13.22, 4.61, 12.84], [-10.71, 3.02, 12.84], [0.03, 1.27, 13.23], [-11.97, 3.82, 13.99], [-13.05, 2.23, 14.44], [-10.98, 0.31, 14.44], [-10.93, 2.86, 15.63], [-13.0, 4.78, 15.63], [-12.02, 1.27, 16.08], [-9.56, 3.82, 16.83], [-10.76, 0.47, 17.23], [-13.27, 2.07, 17.23], [-13.22, 4.61, 18.51], [-10.71, 3.02, 18.51], [0.03, 1.27, 18.91], [-11.97, 3.82, 19.66], [-13.05, 2.23, 20.11], [-10.98, 0.31, 20.11], [-10.93, 2.86, 21.3], [-13.0, 4.78, 21.3], [-12.02, 1.27, 21.75], [-9.56, 3.82, 22.5], [-10.76, 0.47, 22.9], [-13.27, 2.07, 22.9], [-13.23, 4.6, 24.18], [-10.73, 3.02, 24.13], [-14.36, 1.29, 24.56], [-11.97, 3.79, 25.33], [-13.0, 2.2, 25.78], [-10.96, 0.25, 25.78], [-10.8, 2.7, 26.82], [-12.92, 4.77, 27.04], [-11.9, 1.26, 27.52], [-9.47, 3.48, 28.09], [-10.67, 0.03, 28.53], [-13.18, 2.23, 28.39], [-4.78, 3.07, 48.82], [-2.6, 1.18, 48.12], [-6.73, 0.72, 46.76], [-0.65, 4.2, 47.56], [-4.0, 2.19, 47.67], [-14.27, 1.61, 46.99], [-1.32, 0.7, 47.1], [-5.06, 1.04, 46.69], [-3.26, 3.03, 46.24], [-1.83, 0.58, 45.41], [-14.22, 3.61, 44.81], [-3.83, 2.97, 44.62], [-5.29, 3.94, 44.4], [-1.22, 4.59, 44.18], [-4.22, 1.43, 43.89], [-5.63, 0.45, 43.77], [-2.48, 3.54, 43.63], [-0.76, 0.44, 42.84], [-6.2, 0.46, 42.14], [-4.37, 3.52, 41.36], [-1.27, 0.36, 41.17], [-2.75, 1.27, 40.95], [-5.72, 4.5, 40.81], [-1.52, 3.82, 40.66], [-3.01, 2.92, 40.44], [-14.36, 1.0, 40.26], [-5.36, 0.44, 39.47], [-3.53, 3.01, 38.77], [-1.8, 0.97, 37.99], [-5.87, 0.36, 37.8], [-0.08, 3.82, 37.58], [-3.14, 1.95, 37.44], [-6.13, 3.82, 37.29], [-0.44, 0.38, 37.07], [-4.51, 1.0, 36.89], [-2.68, 2.98, 36.1], [-0.95, 0.46, 35.4], [-6.38, 1.14, 34.5], [-3.19, 2.92, 34.43], [-4.67, 3.85, 34.25], [-0.43, 4.44, 34.11], [-3.5, 1.24, 34.04], [-5.01, 0.42, 33.75], [-1.79, 3.5, 33.57], [-0.01, 0.19, 32.67], [-5.39, 0.4, 32.02], [-3.66, 2.96, 31.76], [-0.53, 0.21, 31.01], [-1.86, 1.3, 30.97], [-4.78, 4.14, 31.07], [-0.92, 3.73, 30.23], [-2.52, 2.83, 30.38], [-6.1, 3.26, 30.29], [-3.62, 4.42, 29.76], [-12.06, 0.52, 48.82], [-9.77, 3.73, 48.12], [-13.9, 3.26, 46.76], [-7.93, 1.65, 47.56], [-11.17, 4.74, 47.67], [-7.0, 4.15, 46.99], [-8.5, 3.24, 47.1], [-12.23, 3.59, 46.69], [-10.54, 0.49, 46.24], [-9.01, 3.12, 45.41], [-7.04, 1.07, 44.81], [-11.11, 0.43, 44.62], [-12.57, 1.4, 44.4], [-8.49, 2.04, 44.18], [-11.39, 3.97, 43.89], [-12.8, 2.99, 43.77], [-9.76, 1.0, 43.63], [-7.93, 2.98, 42.84], [-13.38, 3.01, 42.14], [-11.65, 0.97, 41.36], [-8.45, 2.91, 41.17], [-9.93, 3.82, 40.95], [-12.99, 1.95, 40.81], [-8.8, 1.27, 40.66], [-10.29, 0.38, 40.44], [-7.09, 3.54, 40.26], [-12.53, 2.98, 39.47], [-10.8, 0.46, 38.77], [-8.98, 3.52, 37.99], [-13.05, 2.91, 37.8], [-7.35, 1.27, 37.58], [-10.32, 4.5, 37.44], [-13.4, 1.27, 37.29], [-7.62, 2.92, 37.07], [-11.69, 3.54, 36.89], [-9.96, 0.44, 36.1], [-8.13, 3.01, 35.4], [-13.52, 3.45, 34.58], [-10.43, 0.33, 34.42], [-11.9, 1.24, 34.19], [-7.78, 2.08, 33.98], [-10.69, 3.79, 33.89], [-12.16, 2.87, 33.64], [-9.08, 1.01, 33.55], [-7.45, 3.31, 32.74], [-12.63, 2.74, 31.93], [-10.82, 0.4, 31.31], [-7.71, 3.1, 31.01], [-8.68, 4.17, 29.98], [-12.08, 1.51, 30.82], [-8.36, 1.5, 31.01], [-9.62, 0.78, 29.97], [-13.42, 0.48, 30.24], [-10.93, 2.2, 29.55]], "relaxed_positions_A": [[-8.29, 4.84, 7.18], [-6.02, 2.81, 7.18], [-9.62, 1.28, 7.83], [-7.16, 3.82, 8.24], [-8.27, 2.3, 8.82], [-6.14, 0.25, 8.81], [-6.09, 2.81, 9.95], [-8.21, 4.83, 9.95], [-7.2, 1.28, 10.46], [-4.74, 3.82, 11.15], [-5.95, 0.46, 11.59], [-8.45, 2.09, 11.59], [-8.4, 4.61, 12.84], [-5.9, 3.02, 12.84], [-9.61, 1.27, 13.23], [-7.15, 3.82, 13.99], [-8.24, 2.23, 14.44], [-6.17, 0.31, 14.44], [-6.11, 2.86, 15.63], [-8.19, 4.78, 15.63], [-7.2, 1.27, 16.08], [-4.74, 3.82, 16.83], [-5.95, 0.47, 17.23], [-8.45, 2.07, 17.23], [-8.4, 4.61, 18.51], [-5.9, 3.02, 18.51], [-9.61, 1.27, 18.91], [-7.15, 3.82, 19.66], [-8.24, 2.23, 20.11], [-6.17, 0.31, 20.11], [-6.11, 2.86, 21.3], [-8.19, 4.78, 21.3], [-7.2, 1.27, 21.75], [-4.74, 3.82, 22.5], [-5.95, 0.47, 22.9], [-8.45, 2.07, 22.9], [-8.41, 4.6, 24.18], [-5.87, 2.99, 24.2], [-9.66, 1.27, 24.58], [-7.21, 3.73, 25.32], [-8.21, 2.13, 25.75], [-6.14, 0.21, 25.76], [-6.08, 2.72, 27.04], [-8.13, 4.56, 26.97], [-7.08, 1.09, 27.4], [-4.62, 3.79, 28.01], [-5.93, 0.27, 28.52], [-8.53, 1.67, 28.52], [-3.47, 4.84, 7.18], [-1.2, 2.81, 7.18], [-4.8, 1.28, 7.83], [-2.34, 3.82, 8.24], [-3.46, 2.3, 8.82], [-1.32, 0.25, 8.81], [-1.28, 2.81, 9.95], [-3.4, 4.83, 9.95], [-2.38, 1.28, 10.46], [-14.38, 3.82, 11.15], [-1.13, 0.46, 11.59], [-3.64, 2.09, 11.59], [-3.59, 4.61, 12.84], [-1.08, 3.02, 12.84], [-4.79, 1.27, 13.23], [-2.33, 3.82, 13.99], [-3.42, 2.23, 14.44], [-1.35, 0.31, 14.44], [-1.3, 2.86, 15.63], [-3.37, 4.78, 15.63], [-2.38, 1.27, 16.08], [0.08, 3.82, 16.83], [-1.13, 0.47, 17.23], [-3.64, 2.07, 17.23], [-3.59, 4.61, 18.51], [-1.08, 3.02, 18.51], [-4.79, 1.27, 18.91], [-2.33, 3.82, 19.66], [-3.42, 2.23, 20.11], [-1.35, 0.31, 20.11], [-1.3, 2.86, 21.3], [-3.37, 4.78, 21.3], [-2.38, 1.27, 21.75], [0.08, 3.82, 22.5], [-1.13, 0.47, 22.9], [-3.64, 2.07, 22.9], [-3.57, 4.64, 24.15], [-1.08, 3.01, 24.17], [-4.79, 1.28, 24.59], [-2.31, 3.86, 25.29], [-3.46, 2.35, 25.86], [-1.34, 0.38, 25.7], [-1.22, 2.96, 26.94], [-3.35, 4.88, 26.92], [-2.25, 1.29, 27.35], [-14.32, 3.84, 28.16], [-1.03, 0.52, 28.41], [-3.22, 2.23, 28.77], [-13.11, 4.84, 7.18], [-10.84, 2.81, 7.18], [0.02, 1.28, 7.83], [-11.98, 3.82, 8.24], [-13.09, 2.3, 8.82], [-10.96, 0.25, 8.81], [-10.91, 2.81, 9.95], [-13.03, 4.83, 9.95], [-12.02, 1.28, 10.46], [-9.56, 3.82, 11.15], [-10.77, 0.46, 11.59], [-13.27, 2.09, 11.59], [-13.22, 4.61, 12.84], [-10.71, 3.02, 12.84], [0.03, 1.27, 13.23], [-11.97, 3.82, 13.99], [-13.05, 2.23, 14.44], [-10.98, 0.31, 14.44], [-10.93, 2.86, 15.63], [-13.0, 4.78, 15.63], [-12.02, 1.27, 16.08], [-9.56, 3.82, 16.83], [-10.76, 0.47, 17.23], [-13.27, 2.07, 17.23], [-13.22, 4.61, 18.51], [-10.71, 3.02, 18.51], [0.03, 1.27, 18.91], [-11.97, 3.82, 19.66], [-13.05, 2.23, 20.11], [-10.98, 0.31, 20.11], [-10.93, 2.86, 21.3], [-13.0, 4.78, 21.3], [-12.02, 1.27, 21.75], [-9.56, 3.82, 22.5], [-10.76, 0.47, 22.9], [-13.27, 2.07, 22.9], [-13.23, 4.6, 24.19], [-10.72, 3.02, 24.14], [-14.36, 1.29, 24.56], [-11.96, 3.79, 25.34], [-13.0, 2.19, 25.77], [-10.96, 0.26, 25.79], [-10.81, 2.71, 26.83], [-12.92, 4.76, 27.05], [-11.9, 1.26, 27.53], [-9.46, 3.49, 28.08], [-10.67, 0.04, 28.53], [-13.2, 2.22, 28.4], [-4.8, 3.08, 48.81], [-2.61, 1.19, 48.11], [-6.74, 0.73, 46.75], [-0.67, 4.2, 47.54], [-4.01, 2.2, 47.65], [-14.29, 1.62, 46.98], [-1.34, 0.71, 47.09], [-5.07, 1.05, 46.67], [-3.27, 3.04, 46.22], [-1.85, 0.59, 45.39], [-14.23, 3.62, 44.8], [-3.85, 2.98, 44.6], [-5.31, 3.95, 44.38], [-1.23, 4.59, 44.17], [-4.23, 1.44, 43.88], [-5.64, 0.46, 43.76], [-2.5, 3.55, 43.62], [-0.77, 0.45, 42.83], [-6.22, 0.47, 42.12], [-4.39, 3.53, 41.35], [-1.29, 0.37, 41.15], [-2.77, 1.28, 40.93], [-5.73, 4.51, 40.79], [-1.54, 3.83, 40.64], [-3.03, 2.93, 40.43], [-14.38, 1.0, 40.25], [-5.37, 0.45, 39.46], [-3.54, 3.01, 38.75], [-1.82, 0.98, 37.98], [-5.89, 0.37, 37.78], [-0.09, 3.82, 37.57], [-3.16, 1.96, 37.42], [-6.14, 3.83, 37.27], [-0.46, 0.38, 37.06], [-4.53, 1.0, 36.88], [-2.7, 2.99, 36.09], [-0.97, 0.47, 35.38], [-6.39, 1.15, 34.51], [-3.2, 2.92, 34.41], [-4.68, 3.86, 34.26], [-0.44, 4.45, 34.1], [-3.51, 1.24, 34.03], [-5.02, 0.42, 33.75], [-1.8, 3.5, 33.56], [-0.02, 0.2, 32.68], [-5.41, 0.4, 32.03], [-3.68, 2.97, 31.77], [-0.55, 0.21, 31.01], [-1.87, 1.3, 30.99], [-4.8, 4.15, 31.07], [-0.93, 3.73, 30.25], [-2.54, 2.83, 30.39], [-6.11, 3.26, 30.29], [-3.64, 4.42, 29.77], [-12.07, 0.53, 48.81], [-9.79, 3.74, 48.11], [-13.92, 3.27, 46.75], [-7.95, 1.66, 47.54], [-11.19, 4.75, 47.65], [-7.01, 4.16, 46.98], [-8.51, 3.25, 47.09], [-12.25, 3.59, 46.67], [-10.55, 0.5, 46.22], [-9.02, 3.13, 45.39], [-7.06, 1.07, 44.8], [-11.12, 0.44, 44.6], [-12.59, 1.4, 44.38], [-8.51, 2.05, 44.17], [-11.41, 3.98, 43.88], [-12.82, 3.0, 43.76], [-9.78, 1.0, 43.62], [-7.95, 2.99, 42.83], [-13.39, 3.01, 42.12], [-11.67, 0.98, 41.35], [-8.46, 2.92, 41.15], [-9.94, 3.82, 40.93], [-13.01, 1.96, 40.79], [-8.82, 1.28, 40.64], [-10.31, 0.38, 40.43], [-7.1, 3.55, 40.25], [-12.55, 2.99, 39.46], [-10.82, 0.47, 38.75], [-8.99, 3.53, 37.98], [-13.06, 2.92, 37.78], [-7.37, 1.28, 37.57], [-10.33, 4.51, 37.42], [-13.42, 1.28, 37.27], [-7.63, 2.93, 37.06], [-11.7, 3.55, 36.88], [-9.97, 0.45, 36.09], [-8.14, 3.01, 35.38], [-13.53, 3.45, 34.59], [-10.44, 0.33, 34.4], [-11.91, 1.24, 34.18], [-7.79, 2.08, 33.97], [-10.7, 3.78, 33.87], [-12.18, 2.87, 33.64], [-9.08, 0.99, 33.55], [-7.45, 3.31, 32.75], [-12.65, 2.74, 31.93], [-10.83, 0.41, 31.32], [-7.72, 3.1, 31.02], [-8.7, 4.17, 29.99], [-12.09, 1.51, 30.82], [-8.36, 1.51, 31.02], [-9.63, 0.78, 29.99], [-13.43, 0.46, 30.24], [-10.95, 2.2, 29.55]], "largest_force_eV_per_A": 0.026}, "notes_on_the_results": {"warnings": ["Alone, the slab of GeO₂ has states deep in its gap, as a face that isn't fully reconstructed does. Its bare levels, the dipole and the work may therefore be far from a real surface's, and so may the line-up where the crystals hardly bond.", "The joined cell has rearranged, moving an atom of O in GeO₂ by 1.6 Å, and another search could end elsewhere.", "Alone, the slab of GeO₂ has rearranged, moving an atom of O by 2.0 Å, much as in the joined cell. Its bare levels are that slab's, and the work is measured against it."]}, "run_times": ["structure search with the learned potential PET-MAD and D3 (252 atoms): 816 s on 16 vCPUs (AMD EPYC).", "r²SCAN+rVV10 potentials and edges of a bulk crystal in our DFT code, 2 runs (9 to 12 atoms): 4 to 5 s each on 16 vCPUs (AMD EPYC).", "HSE06 band edges of a bulk crystal in our DFT code, 2 runs (9 to 12 atoms): 7 to 9 s each on 16 vCPUs (AMD EPYC).", "r²SCAN+rVV10 relaxation of a slab in our DFT code, 3 runs (108 to 252 atoms): 115 to 727 s each on 16 vCPUs (AMD EPYC, Intel Xeon).", "r²SCAN+rVV10 single point of a slab in our DFT code, 3 runs (108 to 252 atoms): 59 to 406 s each on 16 vCPUs (AMD EPYC)."]}